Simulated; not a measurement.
{"formula": "Fr2LiSbCl6", "space_group": "Fm-3m", "property": "relaxed structure and formation energy", "method": {"name": "r²SCAN+rVV10", "program": "dft", "known_error": "On compounds with a large volume per atom in our tests, it missed measured formation enthalpies by 0.06 eV per atom and volumes by 1.7% on average."}, "notes": ["A learned potential took the relaxation's first steps, and DFT finished it. No distortion of lower symmetry was looked for, except any that an order of spins or orbitals brings, so the crystal may be unstable against one.", "The values with spin–orbit coupling rest on a further run, with no atom moved. All the others leave it out.", "The hull is built from a list of measured and predicted phases of these elements, in the same method. Most of those were relaxed by a learned potential and then loosely by DFT, which in a few left the potential's cell as it was.", "Our list of phases has no other structure of this formula, so none was compared.", "Nearly all the compounds of Fr from which the hull is built are copies of like elements' compounds, so a missing competing phase is likelier than usual.", "Francium has no stable isotope, so this crystal is radioactive.", "The gap of a halide in r²SCAN+rVV10 is typically 25 to 35% too narrow, by our tests.", "With spin–orbit coupling a gap in r²SCAN+rVV10 is usually too narrow, so it needn't be nearer the real one than the gap without."], "structure": {"cell": {"a": 10.491}, "sites": [["Fr", "8c", 0.25, 0.25, 0.25], ["Li", "4a", 0, 0, 0], ["Sb", "4b", 0.5, 0.5, 0.5], ["Cl", "24e", 0.2471, 0, 0]], "relaxed_in": "r²SCAN+rVV10", "before_relaxation": {"source": "a guess, made by putting other elements into another crystal's structure, with its cell estimated from like compounds, by learned potentials and a fit to DFT's volumes", "space_group": "Fm-3m", "cell": {"a": 10.626}, "sites": [["Fr", "8c", 0.25, 0.25, 0.25], ["Li", "4a", 0, 0, 0], ["Sb", "4b", 0.5, 0.5, 0.5], ["Cl", "24e", 0.2467, 0, 0]]}}, "values": {"formation_energy_eV_per_atom": -1.839, "energy_above_hull_meV_per_atom": 1, "band_gap_eV": 3.23, "gap_is_direct": false, "least_direct_gap_eV": 3.6, "density_g_per_cm3": 4.53, "volume_Å3_per_atom": 28.87, "magnetic_order": "none", "formation_energy_with_spin_orbit_eV_per_atom": -1.834, "band_gap_with_spin_orbit_eV": 3.03, "least_direct_gap_with_spin_orbit_eV": 3.52, "dimensions_of_bonding": 3, "is_polar": false, "nearest_neighbours_Å": {"Li–Cl": 2.59, "Sb–Cl": 2.65, "Fr–Cl": 3.71}, "neighbours": {"Fr": "12 Cl at 3.71 Å [FrCl₁₂ cuboctahedron]", "Li": "6 Cl at 2.59 Å [LiCl₆ octahedron]", "Sb": "6 Cl at 2.65 Å [SbCl₆ octahedron]", "Cl": "1 Li at 2.59 Å, 1 Sb at 2.65 Å and 4 Fr at 3.71 Å"}, "lowest_mixture_of_other_formulas": [{"formula": "Fr3Sb2Cl9", "space_group": "P-3m1", "share_of_atoms": 0.7, "formation_energy_eV_per_atom": -1.695, "structure_is_by_analogy": true}, {"formula": "FrLi2Cl3", "space_group": "Pbcn", "share_of_atoms": 0.3, "formation_energy_eV_per_atom": -2.178, "structure_is_by_analogy": true}], "energy_above_that_mixture_meV_per_atom": 1}, "notes_on_the_results": {"notes": ["Through its 6 Cl, Li shares corners with 6 Sb. Through its 6 Cl, Sb shares corners with 6 Li. That count leaves out Fr.", "The formation energy is relative to bcc Fr (a calculated form, as the solid has never been made), bcc Li, rhombohedral Sb and Cl₂ molecules.", "The relaxed crystal is itself among the listed phases, one built by analogy with a form of Cs₂LiSbCl₆.", "No moments survive from a start with parallel spins.", "The band gap is indirect, from X to L. The least direct gap lies at L."]}, "run_times": {"relaxation_and_ground_state": ["The learned potential PET-MAD, first guess at the structure, which DFT may not use (10 atoms): 17 s on 4 vCPUs (AMD EPYC).", "r²SCAN+rVV10 single point, 3 runs (10 atoms): from 10 s (3×3×3 k-mesh) to 24 s (3×3×3 k-mesh, spin-polarised) on 4 vCPUs (Intel Xeon), summing to 46 s.", "r²SCAN+rVV10 relaxation (10 atoms, 3×3×3 k-mesh, 5 steps): 40 s on 4 vCPUs (Intel Xeon).", "r²SCAN+rVV10 single point with band energies, 2 runs (10 atoms, 3×3×3 k-mesh): 12 s (bands at 6 k-points) and 15 s (bands at 22 k-points) on 4 vCPUs (Intel Xeon).", "r²SCAN+rVV10+SOC single point with band energies, 2 runs (10 atoms, 3×3×3 k-mesh): 40 s (bands at 9 k-points) and 86 s (with a search for the band edges over many further k-points) on 16 vCPUs (Intel Xeon).", "Together these used 42 vCPU-minutes."]}}